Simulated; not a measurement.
{"property": "energy of slip along a plane", "host": "ZnSe", "host_structure": "zinc-blende", "slip": "slip by 1/2[1 -1 0] on (1 1 1), in the shuffle set", "condition": "2×10²⁰ free holes per cm³", "series": ["The slip by 1/2[1 -1 0] on (1 1 1), in the shuffle set in zinc-blende ZnSe, by free carriers"], "definition": "It's the generalised stacking-fault energy: the excess over the perfect crystal, for each unit of area, as the crystal above a plane slips on that below. Its highest value is the unstable fault energy, and isn't a dislocation's Peierls barrier. On the straight path the atoms and the cell relax only along the normal. Its second half mirrors its first. On the free path they also relax sideways, at right angles to the vector. No atom relaxes along the vector, and the plane keeps its smallest cell, so a lower route may exist. The carriers have a uniform background of opposite charge in place of dopants, in the neutral crystal's lattice. The smearing weakens their binding, and a deep level can draw only on the carriers of this short cell.", "method": "r²SCAN, with plane waves and PAW, in a leaning periodic cell of 14 atoms with no vacuum, and one slip plane in its 23 Å. The learned potential PET-MAD mapped 165 shifts, up to 1.4 Å to either side of the straight path, in the unstrained neutral crystal. Its lowest route gave the free path's starts. The plane waves faded out smoothly about a cutoff of 450 eV, with Gaussian smearing of 0.1 eV, and energies are taken to zero width. It was relaxed on 9×9×1 k-points, and its energy is on 20×20×2. The DFT code's search for lower electronic states ran on each final structure, and included magnetic ones. HSE06, PBEsol and LDA repeated the highest points as single points on r²SCAN's structures, at 300, 300 and 300 eV. The structures were scaled by 0.994 for PBEsol and 0.983 for LDA, which brings the pure host to that functional's own volume. HSE06 took the coarser mesh, and its energies add r²SCAN's change from that to the finer one. There is no spin–orbit coupling, and no vibration or temperature. Neighbours are listed out to 2.99 Å, or to 1.22 times the nearest one's distance if that is more.", "known_errors": "The energy of slip hasn't been checked against measurements. Cells half as long again moved six curves' tops by 0.3% on average. A search on a wider grid, with about four times the points, found no lower unbroken path for any of 20 curves drawn at random. The effect of strain or of carriers hasn't been checked against measurements.", "geometry_r2SCAN": {"vector_in_the_printed_cells_ang": [2.003, -3.47, 0.0], "its_length_ang": 4.007, "gap_between_the_atomic_planes_ang": 2.454}, "straight_path": {"highest_energy_mJ_per_m2": {"r2SCAN": 857, "HSE06": 830, "PBEsol": 803, "LDA": 857}, "agreement": "The methods agree on the sign. They span 54, or 6% of their mean size.", "its_share_of_the_vector": 0.5, "steepest_slope_r2SCAN_GPa": 7.2, "curve_r2SCAN": {"share_of_the_vector": [0.071, 0.143, 0.214, 0.286, 0.357, 0.429, 0.5], "energy_mJ_per_m2": [26.5, 106, 239, 421, 624, 792, 857], "restoring_stress_GPa": [1.84, 3.72, 5.58, 6.97, 6.9, 4.33, 0.0], "expansion_along_the_normal_ang": [0.0, -0.01, -0.02, -0.02, 0.0, 0.04, 0.06], "shortest_distance_across_the_plane_ang": ["Zn–Se 2.46", "Zn–Se 2.48", "Zn–Se 2.53", "Zn–Se 2.61", "Zn–Se 2.74", "Zn–Se 2.93", "Zn–Se 3.13"]}, "at_the_highest_point_r2SCAN": {"on_the_coarser_mesh_mJ_per_m2": 857, "nearest_inequivalent_atoms": [{"element": "Zn", "height_ang": -4.52, "neighbours_ang": "3 Se at 2.449, 1 Se at 2.474", "bader_charge_e": 0.83}, {"element": "Se", "height_ang": -2.05, "neighbours_ang": "3 Zn at 2.463, 1 Zn at 2.474", "bader_charge_e": -0.8}, {"element": "Zn", "height_ang": -1.2, "neighbours_ang": "3 Se at 2.463", "bader_charge_e": 0.88}, {"element": "Se", "height_ang": 1.2, "neighbours_ang": "3 Zn at 2.480", "bader_charge_e": -0.89}, {"element": "Zn", "height_ang": 2.1, "neighbours_ang": "1 Se at 2.454, 3 Se at 2.480", "bader_charge_e": 0.83}, {"element": "Se", "height_ang": 4.55, "neighbours_ang": "4 Zn at 2.452", "bader_charge_e": -0.82}], "cell_ang": [[4.007, 0.0, 0.0], [2.003, 3.47, 0.0], [-1.002, -0.578, 22.962]], "atoms_ang": ["Se 0.000 0.000 1.199", "Zn 2.003 1.157 2.003", "Se 2.003 1.157 4.470", "Zn 4.007 2.313 5.273", "Se 4.007 2.313 7.747", "Zn 0.000 0.000 8.594", "Se 3.005 1.735 10.999", "Zn 5.009 2.892 11.892", "Se 5.009 2.892 14.346", "Zn 1.002 0.578 15.156", "Se 1.002 0.578 17.616", "Zn 3.005 1.735 18.429", "Se 3.005 1.735 20.889", "Zn 5.009 2.892 21.698"]}}, "free_path": {"highest_energy_mJ_per_m2": {"r2SCAN": 753, "HSE06": 739, "PBEsol": 706, "LDA": 751}, "agreement": "The methods agree on the sign. They span 47, or 6% of their mean size.", "its_share_of_the_vector": 0.5, "curve_r2SCAN": {"share_of_the_vector": [0.071, 0.143, 0.214, 0.286, 0.357, 0.429, 0.5, 0.571, 0.643, 0.714, 0.786, 0.857, 0.929], "energy_mJ_per_m2": [26.5, 105, 232, 397, 571, 704, 753, 704, 571, 397, 232, 105, 26.5], "restoring_stress_GPa": [1.83, 3.62, 5.19, 6.16, 5.67, 3.32, 0.0, -3.32, -5.67, -6.16, -5.19, -3.62, -1.83], "expansion_along_the_normal_ang": [0.0, -0.01, -0.02, -0.05, -0.06, -0.07, -0.08, -0.07, -0.06, -0.05, -0.02, -0.01, 0.0], "move_to_the_side_ang": [-0.01, -0.07, -0.16, -0.25, -0.42, -0.58, -0.67, -0.58, -0.42, -0.25, -0.16, -0.07, -0.01], "shortest_distance_across_the_plane_ang": ["Zn–Se 2.46", "Zn–Se 2.48", "Zn–Se 2.53", "Zn–Se 2.60", "Zn–Se 2.72", "Zn–Se 2.89", "Zn–Se 3.09", "Zn–Se 2.89", "Zn–Se 2.72", "Zn–Se 2.60", "Zn–Se 2.53", "Zn–Se 2.48", "Zn–Se 2.46"]}, "at_the_highest_point_r2SCAN": {"on_the_coarser_mesh_mJ_per_m2": 753, "nearest_inequivalent_atoms": [{"element": "Zn", "height_ang": -4.43, "neighbours_ang": "2 Se at 2.448, 1 Se at 2.453, 1 Se at 2.469", "bader_charge_e": 0.83}, {"element": "Se", "height_ang": -1.97, "neighbours_ang": "1 Zn at 2.425, 3 Zn at 2.472", "bader_charge_e": -0.8}, {"element": "Zn", "height_ang": -1.14, "neighbours_ang": "1 Se at 2.425, 2 Se at 2.473", "bader_charge_e": 0.89}, {"element": "Se", "height_ang": 1.14, "neighbours_ang": "1 Zn at 2.455, 2 Zn at 2.501", "bader_charge_e": -0.9}, {"element": "Zn", "height_ang": 2.05, "neighbours_ang": "2 Se at 2.454, 2 Se at 2.501", "bader_charge_e": 0.83}, {"element": "Se", "height_ang": 4.5, "neighbours_ang": "4 Zn at 2.452", "bader_charge_e": -0.82}], "cell_ang": [[4.007, 0.0, 0.0], [2.003, 3.47, 0.0], [-1.581, -0.913, 22.826]], "atoms_ang": ["Se 0.064 0.037 1.275", "Zn 2.068 1.194 2.083", "Se 2.073 1.197 4.547", "Zn 4.080 2.355 5.353", "Se 4.013 2.317 7.821", "Zn -0.023 -0.013 8.647", "Se 2.470 1.426 10.925", "Zn 4.445 2.566 11.835", "Se 4.498 2.597 14.286", "Zn 0.492 0.284 15.098", "Se 0.489 0.282 17.556", "Zn 2.493 1.439 18.372", "Se 2.492 1.439 20.829", "Zn 4.495 2.595 21.641"]}}, "perfect_crystal_r2SCAN": {"space_group": "F-43m (216)", "unstrained_cell_to_which_the_indices_refer": {"a_ang": 5.667, "b_ang": 5.667, "c_ang": 5.667, "alpha": 90.0, "beta": 90.0, "gamma": 90.0}, "bulk_modulus_at_fixed_shape_and_sites_GPa": 65, "unstrained_gap_eV": 1.88, "atoms": [{"element": "Se", "neighbours_ang": "4 Zn at 2.454", "bader_charge_e": -0.83}, {"element": "Zn", "neighbours_ang": "4 Se at 2.454", "bader_charge_e": 0.84}]}, "run_times": ["r²SCAN relaxation of the perfect crystal, in the DFT code (2 atoms): 9 s on 8 vCPUs (AMD EPYC).", "a search of paths of slip on the learned potential PET-MAD (8 atoms): 24 s on 16 vCPUs (Intel Xeon).", "r²SCAN single points of the perfect crystal, in the DFT code (14 atoms): 166 s on 8 vCPUs (Intel Xeon).", "r²SCAN relaxations and single points along a slip, in the DFT code, 3 runs (14 atoms): 125 to 5,945 s each on 16 vCPUs (AMD EPYC, Intel Xeon).", "HSE06 single points on r²SCAN's structures, in the DFT code (14 atoms): 542 s on 16 vCPUs (Intel Xeon).", "PBEsol search for the perfect crystal's volume, in the DFT code (2 atoms): 4 s on 8 vCPUs (AMD EPYC).", "PBEsol single points on r²SCAN's structures, in the DFT code (14 atoms): 180 s on 16 vCPUs (AMD EPYC).", "LDA search for the perfect crystal's volume, in the DFT code (2 atoms): 4 s on 8 vCPUs (AMD EPYC).", "LDA single points on r²SCAN's structures, in the DFT code (14 atoms): 167 s on 16 vCPUs (AMD EPYC 9755)."]}